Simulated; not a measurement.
{"property": "how strain changes a point defect's energies", "host": "cuprite Cu2O", "formula": "Cu2O", "defect": "Cl on a site of O paired with Zn on a site of Cu", "symbol": "Cl_O–Zn_Cu", "method": "Plane-wave PAW DFT, in a supercell of 120 sites with one k-point away from Γ, Gaussian smearing of 0.01 eV and no symmetry, at 0 K and without vibrations, dispersion or spin–orbit coupling. Each charge starts from its own lowest site, structure and spin, which a search of many sites, rebonded shapes and random moves had found in r²SCAN and HSE06, without strain and with an older build. HSE06 relaxed the atoms to 0.005 eV/Å without strain, and to 0.01 at each strain of the series. DD-r²SCAN, r²SCAN and HSEsol each moved the atoms again, without strain. Each method has its own lattice and elastic constants, and its cutoff's middle is 510 eV in HSE06, 570 eV in DD-r²SCAN, 570 eV in r²SCAN and 570 eV in HSEsol. DD-r²SCAN is a dielectric-dependent global hybrid on r²SCAN, whose 12.1% of exact exchange is the inverse of r²SCAN's optical permittivity. Each relaxed cell was searched for lower electronic states, with an open shell's net spin held. A strained one starts from the unstrained structure and magnetic order, so another form may come lower under strain. Dipoles come from the stress less the perfect supercell's, averaged over the defect's own symmetry. Charged formation energies have Kumagai and Oba's correction, with r²SCAN's static permittivity and its slope in the strain. Their dipoles take the band edge's own slope, in place of the program's estimated offset.", "known_error": "Against measurements, and as a share of their mean size, HSE06 missed the volumes of 12 dopants in Si, Ge, GaAs and diamond by 20% on average, the pressure shifts of 16 levels in Si, Ge, GaAs and InP by 19%, and the traceless dipoles of 6 defects in Si and diamond by 26%, with every clear sign right. Most of those levels' shifts are largely the band's own. No other host was checked, and so no oxide or nitride.", "definitions": "Strain and stress are positive in tension. The conventional cell's a lies along x and its b in the plane of x and y, and tensors are listed as xx, yy, zz, yz, xz and xy. The elastic dipole is minus the formation energy's slope in the strain, with the atoms' chemical potentials fixed. The relaxation volume is that energy's slope in the pressure, where 1 Å³ is 6.24 meV/GPa. It's the crystal's change of volume at a fixed number of sites. An atom's listed neighbours are only its nearest, and may leave out bonds that are over about a tenth longer. A charged defect's values depend on where its electrons go, and have the Fermi level tied to the valence band's top unless they name the conduction band. Where a strain splits either edge, dipoles and slopes take its mean, while the series takes the highest valence state and the lowest conduction one. Under biaxial strain the crystal is a film on the named plane with a free face, and under uniaxial stress a bar along the named direction with free sides, both by linear elasticity. Planes or directions that are alike in HSE06 are listed apart where another method tells them apart. They may be alike only by chance. Otherwise that method's state has less symmetry, or a slight distortion was averaged away in HSE06, and then which of them is singled out is arbitrary. Slopes are for the printed orientation under each equivalent plane or direction. The series takes at each sign the one that lowers the energy most, as if the defect could turn. Each charge is oriented and turned by itself, so the difference of two charges' printed slopes needn't be a level's. The values hold only for the printed form and its copies under the host's symmetry. Any form on an unlike site or along an unlike bond wasn't strained, though it can lie close in energy and have slopes of the other sign.", "notes": ["By the search it can also take the charge -2, -1 and +2, at which it wasn't strained.", "All the methods share a supercell and k-point that needn't have the host's symmetry. Where an unpaired electron has nearly equal orbitals to choose from, that can pick one or turn the dipole.", "In HSE06 a first series tipped the charge +1 into a form that is 0.21 eV lower even without strain, and all its values are for that form.", "r²SCAN has no value for the charge 0, since an atom moved 0.40 Å from HSE06's structure."], "host_crystal": {"space_group": "Pn-3m", "a_b_c_Å": {"HSE06": [4.282, 4.282, 4.282], "DD-r²SCAN": [4.249, 4.249, 4.249], "r²SCAN": [4.247, 4.247, 4.247], "HSEsol": [4.227, 4.227, 4.227]}, "volume_per_atom_Å3": {"HSE06": 13.08, "DD-r²SCAN": 12.78, "r²SCAN": 12.77, "HSEsol": 12.59}, "bulk_modulus_GPa": {"HSE06": 114, "DD-r²SCAN": 126, "r²SCAN": 128, "HSEsol": 129}, "elastic_constants_in_HSE06_GPa": {"C11": 127, "C12": 108, "C44": 13}, "band_gap_eV": {"HSE06": 1.97, "DD-r²SCAN": 1.83, "r²SCAN": 0.79, "HSEsol": 2.05}, "gap_under_pressure_meV_per_GPa": {"HSE06": 23.9, "DD-r²SCAN": 20.7, "r²SCAN": 18.2, "HSEsol": 23.0}, "dipole_to_add_per_unit_charge_for_the_conduction_band_in_HSE06_eV": [2.7, 2.7, 2.7, 0.0, 0.0, 0.0]}, "states": [{"charge": 1, "net_spin_μB": 1, "structure_in_HSE06": {"point_group_within_0.04_Å": "1", "in_words": "One Zn lies between the sites, with 1 O at 1.89 Å and 3 Cu at 2.45 to 2.52 Å. One Cl has 2 Cu at 2.12 Å and 1 Cu at 2.42 Å, and lies 0.35 Å from a site of O, which in the perfect crystal has 4 neighbours at a mean 1.85 Å. A site of Cu, which in the perfect crystal has 2 neighbours at a mean 1.85 Å, is empty, with 1 O at 1.92 Å and 1 Cl at 2.10 Å from its middle. The host's other largest moves are Cu by 0.75 Å, Cu by 0.49 Å, Cu by 0.48 Å and O by 0.43 Å. The largest moments, in μB, are 0.25 on Cu, 0.24 on Cu and 0.12 on Zn.", "nearest_atoms_Å": ["Zn 1.01 -0.23 -0.24", "Cl -1.22 0.66 0.67", "O 1.27 -1.53 -1.58", "Cu -2.34 -0.60 1.94", "Cu -2.34 1.91 -0.62", "Cu 0.90 1.49 1.51", "Cu 2.56 1.75 -0.39", "Cu 2.56 -0.41 1.74", "O -3.26 -1.75 3.04"]}, "Bader_charges_and_volumes_in_HSE06": "Zn +0.71 e and 13.7 Å³; Cl -0.60 e and 20.5 Å³; the perfect host's Cu +0.58 e and 14.2 Å³; the perfect host's O -1.16 e and 10.9 Å³", "elastic_dipole_eV": {"HSE06": [17.1, 14.4, 14.3, -0.6, -0.1, -0.1], "DD-r²SCAN": [16.4, 13.6, 13.7, -0.3, -0.2, 0.0], "r²SCAN": [13.6, 11.0, 11.3, -0.2, -1.2, 0.9], "HSEsol": [17.0, 14.3, 14.3, -0.3, -0.1, -0.1]}, "relaxation_volume_Å3": {"HSE06": 21.5, "DD-r²SCAN": 18.5, "r²SCAN": 15.0, "HSEsol": 18.9}, "relaxation_volume_with_the_Fermi_level_at_the_conduction_band_Å3": {"HSE06": 25.3, "DD-r²SCAN": 21.8, "r²SCAN": 17.9, "HSEsol": 22.6}, "slopes_of_the_formation_energy": {"meV_per_%_of_biaxial_strain": {"(0 0 1)": {"HSE06": -72, "DD-r²SCAN": -61, "r²SCAN": -50, "HSEsol": -64}, "(0 1 0)": {"HSE06": -70, "DD-r²SCAN": -63, "r²SCAN": -56, "HSEsol": -64}, "(1 0 0)": {"HSE06": 4, "DD-r²SCAN": 14, "r²SCAN": 15, "HSEsol": 10}}, "meV_per_%_of_strain_under_uniaxial_stress": {"[1 1 0]": {"HSE06": -23, "DD-r²SCAN": -17, "r²SCAN": -25, "HSEsol": -18}, "[1 0 1]": {"HSE06": -22, "DD-r²SCAN": -15, "r²SCAN": 8, "HSEsol": -18}, "[1 0 -1]": {"HSE06": -26, "DD-r²SCAN": -20, "r²SCAN": -30, "HSEsol": -21}, "[1 -1 0]": {"HSE06": -26, "DD-r²SCAN": -18, "r²SCAN": 5, "HSEsol": -21}, "[0 1 1]": {"HSE06": 9, "DD-r²SCAN": 8, "r²SCAN": 6, "HSEsol": 8}, "[0 1 -1]": {"HSE06": -6, "DD-r²SCAN": 0, "r²SCAN": 0, "HSEsol": -1}}}}, {"charge": 0, "net_spin_μB": 0, "structure_in_HSE06": {"point_group_within_0.1_Å": "1", "in_words": "One Zn has 1 O at 1.94 Å, 2 Cu at 2.44 to 2.45 Å and 2 Cu at 2.75 to 2.77 Å, and lies 0.50 Å from a site of Cu, which in the perfect crystal has 2 neighbours at a mean 1.85 Å. One Cl lies between the sites, with 1 Cu at 2.17 Å and 2 Cu at 2.44 to 2.47 Å. One Cu lies between the sites, with 1 O at 1.93 Å, 1 Cl at 2.17 Å and 4 Cu at 2.52 to 2.70 Å. A site of Cu, which in the perfect crystal has 2 neighbours at a mean 1.85 Å, is empty, with 1 O at 2.44 Å from its middle. A site of O, which in the perfect crystal has 4 neighbours at a mean 1.85 Å, is empty, with 2 Cu at 1.73 to 1.75 Å and 1 Zn at 1.91 Å from its middle. The host's other largest moves are Cu by 0.61 Å, Cu by 0.61 Å, O by 0.59 Å and Cu by 0.32 Å.", "nearest_atoms_Å": ["Zn 1.65 -1.65 0.07", "Cu -0.75 0.77 -1.29", "Cl -0.59 0.55 0.86", "Cu 1.68 0.13 1.74", "Cu -0.13 -1.69 1.75", "O -2.08 2.07 -1.83", "O 2.47 -2.54 -1.44", "Cu 1.44 0.72 -2.53", "Cu -0.70 -1.43 -2.53", "Cu -0.79 3.03 -2.72", "Cu -3.04 0.79 -2.73", "Cu 1.54 -3.72 1.88", "Cu 3.73 -1.52 1.89"]}, "Bader_charges_and_volumes_in_HSE06": "Zn +0.50 e and 15.3 Å³; Cl -0.65 e and 20.8 Å³; Cu +0.48 e and 13.5 Å³", "elastic_dipole_eV": {"HSE06": [5.6, 5.6, 5.3, -0.4, 0.3, -3.9], "DD-r²SCAN": [3.6, 3.3, 3.2, 0.0, -0.5, -3.8], "HSEsol": [4.3, 4.2, 4.0, 0.0, -0.2, -3.8]}, "relaxation_volume_Å3": {"HSE06": 7.7, "DD-r²SCAN": 4.3, "HSEsol": 5.2}, "slopes_of_the_formation_energy": {"meV_per_%_of_biaxial_strain": {"(0 0 1)": {"HSE06": -22, "DD-r²SCAN": -13, "HSEsol": -17}, "(0 1 0)": {"HSE06": -14, "DD-r²SCAN": -11, "HSEsol": -9}, "(1 0 0)": {"HSE06": -13, "DD-r²SCAN": -2, "HSEsol": -7}}, "meV_per_%_of_strain_under_uniaxial_stress": {"[1 1 0]": {"HSE06": 44, "DD-r²SCAN": 51, "HSEsol": 47}, "[1 0 1]": {"HSE06": -9, "DD-r²SCAN": 5, "HSEsol": 0}, "[1 0 -1]": {"HSE06": 0, "DD-r²SCAN": -11, "HSEsol": -5}, "[1 -1 0]": {"HSE06": -59, "DD-r²SCAN": -58, "HSEsol": -57}, "[0 1 1]": {"HSE06": 1, "DD-r²SCAN": -1, "HSEsol": -2}, "[0 1 -1]": {"HSE06": -10, "DD-r²SCAN": 0, "HSEsol": -2}}}}], "levels": [{"transition": "(+1/0)", "above_the_valence_band_eV": {"HSE06": 0.72, "DD-r²SCAN": 0.27, "HSEsol": 0.54}, "growth_of_its_distance_from_the_valence_band_meV_per_GPa": {"HSE06": -86, "DD-r²SCAN": -89, "HSEsol": -86}, "growth_of_its_distance_from_the_conduction_band_meV_per_GPa": {"HSE06": 110, "DD-r²SCAN": 109, "HSEsol": 109}}], "agreement_of_the_methods": "Each of the defect's volumes and slopes has 3 to 4 methods. Of the 21 that aren't close to zero, they differ on the sign of 4 (the uniaxial slope for the charge +1 on [1 0 1], the uniaxial slope for the charge +1 on [1 -1 0], the uniaxial slope for the charge 0 on [1 0 1] and the uniaxial slope for the charge 0 on [0 1 -1]), and their range is a median 34% of the largest size. They agree on the order of the charges' volumes.", "series_in_HSE06": {"hydrostatic_pressure": {"volume_change_%": [-1.5, 0.0, 1.5], "pressure_GPa": [1.77, 0.0, -1.64], "band_gap_eV": [2.007, 1.966, 1.925], "charge_+1": {"change_in_formation_energy_meV": [227, 0, -230], "the_same_at_the_conduction_band_meV": [268, 0, -271], "mean_distance_from_Zn_to_its_1_nearest_O_Å": [1.879, 1.887, 1.895], "mean_distance_from_Cl_to_its_2_nearest_Cu_Å": [2.108, 2.117, 2.127]}, "charge_0": {"change_in_formation_energy_meV": [74, 0, -90], "mean_distance_from_Zn_to_its_1_nearest_O_Å": [1.923, 1.935, 1.947], "mean_distance_from_Cl_to_its_1_nearest_Cu_Å": [2.172, 2.171, 2.166]}, "(+1/0)_above_the_valence_band_eV": [0.567, 0.72, 0.861]}, "biaxial_strain_on_(0 0 1)_unless_another_is_named": {"strain_%": [-2.0, -1.0, 0.0, 1.0, 2.0], "stress_GPa": [-1.04, -0.52, 0.0, 0.51, 1.02], "volume_change_per_unit_strain": 0.3, "band_gap_eV": [1.921, 1.945, 1.966, 1.904, 1.847], "rise_of_the_valence_top_beyond_its_mean_slope_meV": [54, 27, 0, 51, 96], "charge_+1": {"plane": ["(1 0 0)", "(1 0 0)", null, "(0 0 1)", "(0 0 1)"], "change_in_formation_energy_meV": [43, 22, 0, -21, -51], "the_same_at_the_conduction_band_meV": [-2, 2, 0, -83, -169], "mean_distance_from_Zn_to_its_1_nearest_O_Å": [1.88, 1.883, 1.887, 1.888, 1.89], "mean_distance_from_Cl_to_its_2_nearest_Cu_Å": [2.115, 2.116, 2.117, 2.12, 2.123]}, "charge_0": {"plane": ["(0 1 0)", "(0 1 0)", null, "(0 0 1)", "(0 0 1)"], "change_in_formation_energy_meV": [33, 15, 0, -24, -51], "mean_distance_from_Zn_to_its_1_nearest_O_Å": [1.928, 1.932, 1.935, 1.935, 1.935], "mean_distance_from_Cl_to_its_1_nearest_Cu_Å": [2.174, 2.172, 2.171, 2.174, 2.178]}, "(+1/0)_above_the_valence_band_eV": [0.71, 0.713, 0.72, 0.717, 0.719]}, "uniaxial_stress_along_[1 1 0]_unless_another_is_named": {"strain_%": [-1.0, 0.0, 1.0], "stress_GPa": [-0.35, 0.0, 0.35], "volume_change_per_unit_strain": 0.1, "band_gap_eV": [1.945, 1.966, 1.945], "rise_of_the_valence_top_beyond_its_mean_slope_meV": [23, 0, 17], "charge_+1": {"direction": ["[0 1 1]", null, "[1 0 -1]"], "change_in_formation_energy_meV": [14, 0, -11], "the_same_at_the_conduction_band_meV": [-7, 0, -31], "mean_distance_from_Zn_to_its_1_nearest_O_Å": [1.883, 1.887, 1.886], "mean_distance_from_Cl_to_its_2_nearest_Cu_Å": [2.119, 2.117, 2.118]}, "charge_0": {"direction": ["[1 1 0]", null, "[1 -1 0]"], "change_in_formation_energy_meV": [-44, 0, -59], "mean_distance_from_Zn_to_its_1_nearest_O_Å": [1.934, 1.935, 1.935], "mean_distance_from_Cl_to_its_1_nearest_Cu_Å": [2.172, 2.171, 2.174]}, "(+1/0)_above_the_valence_band_eV": [0.663, 0.72, 0.671]}}, "run_times": ["HSE06 relaxation and search for lower states of the perfect supercell, in the DFT code (120 atoms): 37 s on one H200.", "HSE06 relaxation and search for lower states, in the DFT code, 3 runs (120 atoms): 39 to 45 s each on one H100.", "HSE06 relaxations and searches for lower states under strain of the perfect supercell, in the DFT code, 6 runs (120 atoms): 63 to 123 s each on one H200.", "HSE06 relaxations and searches for lower states under strain of the perfect supercell, in the DFT code, 2 runs (120 atoms): 69 to 118 s each on one H100.", "HSE06 relaxations and searches for lower states under strain, in the DFT code, 3 runs (120 atoms): 223 to 279 s each on one H100.", "DD-r²SCAN relaxation and search for lower states of the perfect supercell, in the DFT code (120 atoms): 50 s on one H100.", "DD-r²SCAN relaxation and search for lower states, in the DFT code, 2 runs (120 atoms): 48 to 49 s each on one H100.", "r²SCAN relaxation and search for lower states of the perfect supercell, in the DFT code (120 atoms): 319 s on 8 vCPUs (AMD EPYC).", "r²SCAN relaxation and search for lower states, in the DFT code, 2 runs (120 atoms): 509 to 1,007 s each on 8 vCPUs (AMD EPYC 9755).", "HSEsol relaxation and search for lower states of the perfect supercell, in the DFT code (120 atoms): 57 s on one H200.", "HSEsol relaxation and search for lower states, in the DFT code, 2 runs (120 atoms): 54 to 59 s each on one H100."]}